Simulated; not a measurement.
{"formula": "Mg3MnSe4", "space_group": "Pmn2_1", "property": "Bader charges", "method": {"name": "r²SCAN+rVV10, with Bader's analysis of the density", "program": "our DFT code", "known_error": "In our tests on over 100 crystals, our DFT code's and VASP's mean charges of an element differed by 0.01 e in the median, and by about 0.3 e at most, in perchlorates, where our DFT code's match a calculation with all the electrons."}, "notes": ["A Bader charge is not an oxidation state: in a salt it's usually smaller, and in an alloy it also counts how the atoms share the space.", "Our own script averages the atoms' charges, and gives any maximum of the density on a bond between two like atoms of a non-metal or metalloid to those atoms.", "The remaining notes are on the crystal's structure and ground state.", "Without a U, the gap in r²SCAN+rVV10 of a compound with moments on an open d shell can be several times too narrow.", "r²SCAN+rVV10 can choose the wrong magnetic order, or give one to a crystal that really has none."], "structure": {"cell": {"a": 8.386, "b": 7.261, "c": 6.782}, "sites": [["Mg", "2a", 0, 0.1652, 0], ["Mg", "4b", 0.2504, 0.6671, -0.0004], ["Mn", "2a", 0, 0.8327, 0.4993], ["Se", "2a", 0, 0.1633, 0.6207], ["Se", "2a", 0, 0.8322, 0.1249], ["Se", "4b", 0.2483, 0.6678, 0.6204]], "relaxed_in": "r²SCAN+rVV10", "starting_structure": "a guess, made by putting other elements into another crystal's structure, and relaxing or resizing it with learned potentials"}, "values": {"mean_charges_e": {"Mg": 1.65, "Mn": 1.15, "Se": -1.53}, "mean_basin_volumes_Å3": {"Mg": 6.8, "Mn": 15.4, "Se": 42.7}}, "ground_state": {"method": "r²SCAN+rVV10", "program": "our DFT code", "energy_above_hull_meV_per_atom": 29, "magnetic_order": "antiferromagnetic"}, "run_times": {"this_property": ["Our DFT code, r²SCAN+rVV10 single point with Bader charges (32 atoms, 54 k-points, spin-polarised): 2.0 min on 16 vCPUs (AMD EPYC)."]}}